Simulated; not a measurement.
{"formula": "Y2B5", "space_group": "C2/c", "property": "orbital make-up of the electronic states", "method": {"name": "r²SCAN, with Löwdin's projections of the states", "program": "our DFT code", "known_error": "In our tests on 61 crystals, our DFT code and VASP agreed within 0.05 eV on a centre and 1 point on a share nine times in ten, but another choice of orbitals often changes a share by 10 to 60% of itself, and typically moves a centre by 0.1 eV, or by 0.3 for an early metal's d and 0.7 for a metal's p."}, "notes": ["Our DFT code projects the states on free atoms' orbitals, made orthogonal by Löwdin's method, and our own script averages over energy, so counts and shares are approximate.", "A shell's centre is the mean energy of the middle 80% of its filled states, over all its element's atoms, and its marks are the means around their 10% and 90% points. Its count includes its share of the bonds, so a formally empty shell has one too.", "Energies are from the Fermi level, and states are counted down to −17 eV. A shell may have gaps between its marks, so its centre is a mean and needn't be a level. Weight in a distant band can pull a mark far out, and the centre too.", "Densities of states are of both spins, and are converged to about 5%, except beside narrow peaks and in dips. Those at the Fermi level are averaged over about 0.1 eV, so beside a steep edge they take in its tail.", "The rest of the states lies in shells that aren't named, such as most elements' outer s, or in no orbital, as between the atoms. Most metals' empty p shells aren't projected on, so their neighbours' counts and shares take in part of that weight.", "The d shell of Y is wide enough to take in part of the neighbours' states, so its weight in the filled states and at the Fermi level can be too high."], "structure": {"cell": {"a": 14.611, "b": 7.094, "c": 7.135, "beta": 107.7}, "sites": [["Y", "8f", 0.1192, 0.0583, 0.2263], ["Y", "8f", 0.1202, 0.4327, 0.6101], ["B", "8f", 0.0393, 0.2419, 0.8601], ["B", "8f", 0.1581, 0.2484, 0.9428], ["B", "8f", 0.2486, 0.2878, 0.1725], ["B", "8f", 0.2506, 0.0764, 0.0384], ["B", "8f", 0.2486, 0.3394, 0.4095]], "relaxed_in": "r²SCAN", "starting_structure": "a guess, made by putting other elements into another crystal's structure, and relaxing or resizing it with learned potentials"}, "values": {"filled_shells": {"Y 4d": {"electrons_per_atom": 1.9, "centre_eV": -2.99, "lower_mark_eV": -8.9, "upper_mark_eV": -0.4}, "B 2p": {"electrons_per_atom": 2.5, "centre_eV": -4.77, "lower_mark_eV": -10.2, "upper_mark_eV": -1.6}}, "states_at_the_fermi_level_per_eV_per_atom": 0.19, "mean_states_per_eV_per_atom_in_ranges_from_the_fermi_level": {"−1.5 to 0 eV": 0.27, "−0.3 to 0 eV": 0.21, "0 to 0.3 eV": 0.23, "0 to 1.5 eV": 0.19}, "shares_at_the_fermi_level_percent": {"Y 4d": 61, "B 2p": 30, "the rest": 9}, "states_at_the_fermi_level_per_eV_per_atom_of_its_element": {"Y 4d": 0.4, "B 2p": 0.079}}, "ground_state": {"method": "r²SCAN", "program": "our DFT code", "energy_above_hull_meV_per_atom": 11, "magnetic_order": "none"}, "notes_on_the_results": {"notes": ["Within 1.5 eV of the Fermi level the density of states, per eV and atom and averaged over about 0.1 eV, is highest (0.33) at −1.30 eV. It stays above half of that from −1.58 to +0.58 eV, which reaches beyond those 1.5 eV. Within 1.5 eV of the Fermi level it is lowest (0.11) at +0.70 eV.", "The remaining notes are on the crystal's structure and ground state.", "The crystal lies 11 meV per atom above another structure of this formula, one built by analogy with a form of Gd₂B₅, in space group P2_1/c."]}, "run_times": {"this_property": ["Our DFT code, r²SCAN single point with density of states (28 atoms, 6×6×6 k-mesh, 1,210-point k-mesh for the density of states): 96 s on 16 vCPUs (AMD EPYC)."]}}